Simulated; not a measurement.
{"formula": "Cs3GdSb2O6", "space_group": "P-3m1", "property": "refractive index and optical absorption", "method": {"name": "r²SCAN by independent particles, moved to HSE06's gap, without excitons, local fields, phonons or spin–orbit coupling", "program": "dft", "known_error": "We have no test on magnets, and in our tests on 54 other crystals with direct gaps over 1.2 eV, it missed the refractive index measured below the gap by 3% on average."}, "notes": ["In a magnet one shift for all transitions is crude, and those within an ion's own shell, which colour many such crystals, are missing. If p, d or f levels of Sb form a band edge, spin–orbit coupling mixes them, which can shrink the spread between polarisations. r²SCAN misplaces the f levels of Gd, so the transitions from or to them are unreliable.", "Spin–orbit coupling, which is left out, narrows the band gap by an estimated 0.06 eV, and may move the onsets by as much.", "The onsets share the error of HSE06's gap. In our tests on 31 oxides and halides of Zn, Cd, Ga, In, Ge, Sn or Sb, HSE06's gap was nearly always narrower than the measured one, by 0.55 eV on average.", "The remaining notes are on the crystal's structure and ground state.", "The gap in r²SCAN is typically 20 to 30% too narrow, by our tests.", "r²SCAN can choose the wrong magnetic order, or give one to a crystal that really has none."], "caution": "The crystal's structure or ground state is in some doubt; see the notes after the results.", "structure": {"cell": {"a": 6.294, "c": 7.9}, "sites": [["Cs", "1a", 0, 0, 0], ["Cs", "2d", "1/3", "2/3", 0.3267], ["Gd", "1b", 0, 0, 0.5], ["Sb", "2d", "1/3", "2/3", 0.7822], ["O", "6i", 0.1749, 0.8251, 0.6692]], "relaxed_in": "r²SCAN", "starting_structure": "a guess, made by putting other elements into another crystal's structure, and relaxing or resizing it with learned potentials"}, "values": {"refractive_index_at_long_wavelengths": 1.89, "electronic_permittivity": 3.58, "refractive_index_at_589_nm": 1.95, "refractive_index_at_589_nm_by_polarisation": {"across c": 1.97, "along c": 1.89}, "birefringence_at_long_wavelengths": 0.073, "birefringence_at_589_nm": 0.087, "abbe_number": 22, "onset_of_direct_absorption_at_1_per_μm_eV": 3.87, "onset_above_band_gap_eV": 0.07, "onset_of_direct_absorption_at_10_per_μm_eV": 4.34, "direct_absorption_at_589_nm_per_μm": 0, "efficiency_of_an_ideal_solar_cell_0.5_μm_thick_by_direct_absorption_percent": 0.1}, "ground_state": {"method": "r²SCAN", "program": "dft", "energy_above_hull_meV_per_atom": 0, "magnetic_order": "ferromagnetic", "kind_of_order_is_decided_in_this_method": false}, "notes_on_the_results": {"notes": ["Every transition is moved up by 0.71 eV, which makes the least direct gap 3.84 eV, as in HSE06. The band gap in HSE06 is 3.80 eV, and without phonons nothing is absorbed between the two.", "The transition across r²SCAN's least direct gap, at Γ, is allowed: its Kane energy 2|p|²/m is 2.20 eV, as a mean over polarisations (3.3 across c and 0.00 along c). That is summed over the 2 transitions within about 0.03 eV of the lowest.", "Some polarisation reaches 1 per μm at 3.86 eV, and at 4.15 eV all of them do, a spread of 0.29 eV. By axis, it is first reached at 3.86 eV across c and 4.15 eV along c.", "Up to 11 eV, the mean ε₂, smoothed by 0.1 eV, has peaks of 2.8 at 4.5 eV, 2.5 at 5.3 eV, 3.3 at 7.9 eV and 3.2 at 9.0 eV.", "The remaining notes are on the crystal's structure and ground state.", "The magnetic order is undecided, since the lowest states are too close to rank with confidence.", "The gap depends on the order: in r²SCAN and on the same k-points, another state, with opposed spins and no net moment, has a gap that is 0.10 eV wider."]}, "run_times": {"this_property": ["HSE06 single point with band energies (12 atoms, 18 k-points, bands at 2 k-points, spin-polarised): 21 s on 16 vCPUs (AMD EPYC).", "r²SCAN single point with independent-particle optics (12 atoms, 144 k-points, 122 bands, k·p interpolation between the k-points, spin-polarised): 1.9 min on 4 vCPUs (Intel Xeon).", "r²SCAN single point with independent-particle optics (12 atoms, 144 k-points, 1 k-point for the optics, 36 empty bands, spin-polarised): 2.0 min on 4 vCPUs (Intel Xeon).", "Together these used 21 vCPU-minutes."]}}